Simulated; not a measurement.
{"series": "Substitutional Mg at the 1/2⟨111⟩ 71° mixed dislocation in bcc elements", "what_changes": "the host", "about": "These values are gathered from the members' own records, and the series may have further members that aren't given here. A pair of members is compared in the methods that have both. The methods disagree on it if two put it in opposite orders, each by more than any stated margin, and it's otherwise too close to tell if one is within that margin. Signs are counted likewise. A percentage is null where the mean size is within the margin. Agreement between methods doesn't show that they're right.", "quantities": [{"quantity": "the binding energy at the best place found, in eV (positive for attraction)", "methods_and_checks": ["Plane-wave PAW DFT, on periodic arrays of dislocations 1 to 4 nm apart. PBEsol relaxed the structures, or RPBE those of Fe, Co and Ni, and the other methods are single points. This kind of calculation narrowly missed its check against measurements. r²SCAN gave 9 of 13 bindings within a factor of 1.5 (median error 18%), while H in Al, N in Fe, O in Ta and Ag in Al were 36 to 70% too weak. Differences between like cases had 13 of 16 signs right, but a median error of 53%, where 50% was allowed. That covers only the hosts Al, Fe, Ni, Cu, Ag, Ta and W."], "members": [{"member": "Nb", "PBEsol": 0.2, "r²SCAN": 0.17, "RPBE": 0.21}, {"member": "Mo", "PBEsol": 0.5, "r²SCAN": 0.56, "RPBE": 0.54}, {"member": "Ta", "PBEsol": 0.26, "RPBE": 0.26}, {"member": "W", "PBEsol": 0.61, "r²SCAN": 0.67, "RPBE": 0.62}]}]}